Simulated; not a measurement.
{"series": "Diffusion of Ar along grain boundaries of Ta (bcc)", "what_changes": "the boundary", "about": "These values are gathered from the members' own records, and the series may have further members that aren't given here. A pair of members is compared in the methods that have both. The methods disagree on it if two put it in opposite orders, each by more than any stated margin, and it's otherwise too close to tell if one is within that margin. Signs are counted likewise. A percentage is null where the mean size is within the margin. Agreement between methods doesn't show that they're right.", "quantities": [{"quantity": "activation energy in the easiest direction, in eV", "methods_and_checks": ["r²SCAN forms and saddles in the DFT code, from a learned potential's search, with the other methods as single points on those structures, scaled to their own lattices. They're at 0 K, with one defect in a small periodic cell. Each activation energy counts from the lowest state in its own cell, so a boundary that binds the mover can have a higher one than the crystal and still carry more. H, B, C, N and O were made to travel only as interstitials. This sort missed its lab check, of activation energies in metals. Differences between guests in one metal were off by 0.41 eV, or 148% of their measured size. Differences between metals' self-diffusion were off by 0.50 eV, or 54% of their measured size. Most guests' measurements are of the triple product, which includes segregation, and were compared with the route's top over the guest in the perfect crystal. The median of three of our higher-energy boundaries stood for a polycrystal. Each was taken in its easiest direction, though a real polycrystal needs the harder ones too."], "members": [{"member": "Σ3 (112)[1-10] symmetric tilt boundary", "note": "For Ar in place of Ta, with one Ta vacancy, at the boundary: in this narrow cell it can travel through its periodic image, by a closed row of displaced atoms or by leaving a part of itself behind, which is no lone defect's route. Such forms, and the hops whose proposed paths do so, were set aside. ", "r²SCAN": 2.04, "PBEsol": 2.07, "RPBE": 2.21}, {"member": "Σ3 (111)[1-10] symmetric tilt boundary", "r²SCAN": 1.89, "PBEsol": 1.64, "RPBE": 2.02}, {"member": "Σ5 (310)[001] symmetric tilt boundary", "r²SCAN": 1.38, "PBEsol": 1.29, "RPBE": 1.49}], "agreement": {"margin": 0.05, "all methods": {"on_each_member's_sign": {"agree": 3, "disagree": 0}, "on_each_pair's_order": {"agree": 3, "disagree": 0}}, "PBEsol against r²SCAN": {"on_each_member's_sign": {"agree": 3, "disagree": 0}, "on_each_pair's_order": {"agree": 3, "disagree": 0}, "mean_difference": -0.103, "mean_absolute_difference_as_percent_of_the_mean_size": 7.0, "mean_absolute_difference_in_changes_between_members_as_percent_of_their_mean_size": 42.4}, "RPBE against r²SCAN": {"on_each_member's_sign": {"agree": 3, "disagree": 0}, "on_each_pair's_order": {"agree": 3, "disagree": 0}, "mean_difference": 0.137, "mean_absolute_difference_as_percent_of_the_mean_size": 7.7, "mean_absolute_difference_in_changes_between_members_as_percent_of_their_mean_size": 9.1}}}, {"quantity": "segregation energy of the lowest state, in eV (negative where it's bound)", "methods_and_checks": ["r²SCAN forms and saddles in the DFT code, from a learned potential's search, with the other methods as single points on those structures, scaled to their own lattices. They're at 0 K, with one defect in a small periodic cell. Each activation energy counts from the lowest state in its own cell, so a boundary that binds the mover can have a higher one than the crystal and still carry more. H, B, C, N and O were made to travel only as interstitials. This sort missed its lab check, of activation energies in metals. Differences between guests in one metal were off by 0.41 eV, or 148% of their measured size. Differences between metals' self-diffusion were off by 0.50 eV, or 54% of their measured size. Most guests' measurements are of the triple product, which includes segregation, and were compared with the route's top over the guest in the perfect crystal. The median of three of our higher-energy boundaries stood for a polycrystal. Each was taken in its easiest direction, though a real polycrystal needs the harder ones too."], "members": [{"member": "Σ3 (112)[1-10] symmetric tilt boundary", "note": "For Ar in place of Ta, with one Ta vacancy, at the boundary: in this narrow cell it can travel through its periodic image, by a closed row of displaced atoms or by leaving a part of itself behind, which is no lone defect's route. Such forms, and the hops whose proposed paths do so, were set aside. ", "r²SCAN": -0.29, "PBEsol": -0.29, "RPBE": -0.28}, {"member": "Σ3 (111)[1-10] symmetric tilt boundary", "r²SCAN": -1.63, "PBEsol": -1.47, "RPBE": -1.59}, {"member": "Σ5 (310)[001] symmetric tilt boundary", "r²SCAN": -1.65, "PBEsol": -1.59, "RPBE": -1.6}], "agreement": {"margin": 0.05, "all methods": {"on_each_member's_sign": {"agree": 3, "disagree": 0}, "on_each_pair's_order": {"agree": 2, "disagree": 0, "too_close_to_tell": 1}}, "PBEsol against r²SCAN": {"on_each_member's_sign": {"agree": 3, "disagree": 0}, "on_each_pair's_order": {"agree": 2, "disagree": 0, "too_close_to_tell": 1}, "mean_difference": 0.0733, "mean_absolute_difference_as_percent_of_the_mean_size": 6.2, "mean_absolute_difference_in_changes_between_members_as_percent_of_their_mean_size": 11.8}, "RPBE against r²SCAN": {"on_each_member's_sign": {"agree": 3, "disagree": 0}, "on_each_pair's_order": {"agree": 2, "disagree": 0, "too_close_to_tell": 1}, "mean_difference": 0.0333, "mean_absolute_difference_as_percent_of_the_mean_size": 2.8, "mean_absolute_difference_in_changes_between_members_as_percent_of_their_mean_size": 2.9}}}, {"quantity": "activation energy in the easiest direction less the perfect crystal's, in eV"}, {"quantity": "activation energy of that mover's dilute flux in the easiest direction less the perfect crystal's, in eV (with the segregation energy counted)"}]}